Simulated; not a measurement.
{"series": "The cleavage of corundum-type Al2O3 on (0 1 -1 2), with H between sites", "what_changes": "the coverage", "about": "These values are gathered from the members' own records, and the series may have further members that aren't given here. A pair of members is compared in the methods that have both. The methods disagree on it if two put it in opposite orders, each by more than any stated margin, and it's otherwise too close to tell if one is within that margin. Signs are counted likewise. A percentage is null where the mean size is within the margin. Agreement between methods doesn't show that they're right.", "quantities": [{"quantity": "the change in the relaxed work of separation, in eV for each guest", "methods_and_checks": ["The work of separation is the energy to part the crystal at a cut, per unit area, and so is the sum of the two new faces' energies. The rigid one moves the two sides apart with no atom relaxed, and the traction is its slope with the opening. The relaxed work's change for each guest is the guest's energy on the new face less that in the crystal, which is the segregation energy in Rice and Wang's theory of embrittlement. A negative one weakens the crystal. The number of guests is fixed, as in a fast fracture, and every cell is neutral. r²SCAN relaxed a member in VASP 6.6.1 (a patched build), and any other functional is a single point on its structures, strained to its own lattice but for HSE06 and r²SCAN+rVV10. Values of this sort haven't been checked against measurements."], "members": [{"member": "2.05 per nm²", "note": "The clean slab's relaxation reaches its held middle, whose bonds changed by up to 2.1% and whose forces reach 0.5 eV/Å. So a thicker slab may give a lower work.", "r2SCAN": -2.09, "PBEsol": -1.96, "r2SCAN+rVV10": -2.08, "HSE06": -2.19}, {"member": "4.1 per nm²", "note": "The clean slab's relaxation reaches its held middle, whose bonds changed by up to 2.1% and whose forces reach 0.5 eV/Å. So a thicker slab may give a lower work.", "r2SCAN": -2.09, "PBEsol": -1.96, "r2SCAN+rVV10": -2.08, "HSE06": -2.17}, {"member": "8.2 per nm²", "note": "The clean slab's relaxation reaches its held middle, whose bonds changed by up to 2.1% and whose forces reach 0.5 eV/Å. So a thicker slab may give a lower work.", "r2SCAN": -1.72, "PBEsol": -1.51, "r2SCAN+rVV10": -1.71, "HSE06": -1.7}], "agreement": {"margin": 0.03, "all methods": {"on_each_member's_sign": {"agree": 3, "disagree": 0}, "on_each_pair's_order": {"agree": 2, "disagree": 0, "too_close_to_tell": 1}}, "PBEsol against r2SCAN": {"on_each_member's_sign": {"agree": 3, "disagree": 0}, "on_each_pair's_order": {"agree": 2, "disagree": 0, "too_close_to_tell": 1}, "mean_difference": 0.157, "mean_absolute_difference_as_percent_of_the_mean_size": 8.0, "mean_absolute_difference_in_changes_between_members_as_percent_of_their_mean_size": 21.6}, "r2SCAN+rVV10 against r2SCAN": {"on_each_member's_sign": {"agree": 3, "disagree": 0}, "on_each_pair's_order": {"agree": 2, "disagree": 0, "too_close_to_tell": 1}, "mean_difference": 0.01, "mean_absolute_difference_as_percent_of_the_mean_size": 0.5, "mean_absolute_difference_in_changes_between_members_as_percent_of_their_mean_size": 0.0}, "HSE06 against r2SCAN": {"on_each_member's_sign": {"agree": 3, "disagree": 0}, "on_each_pair's_order": {"agree": 2, "disagree": 0, "too_close_to_tell": 1}, "mean_difference": -0.0533, "mean_absolute_difference_as_percent_of_the_mean_size": 3.4, "mean_absolute_difference_in_changes_between_members_as_percent_of_their_mean_size": 32.4}}}, {"quantity": "the change in the peak of the rigid traction, in per cent", "methods_and_checks": ["The work of separation is the energy to part the crystal at a cut, per unit area, and so is the sum of the two new faces' energies. The rigid one moves the two sides apart with no atom relaxed, and the traction is its slope with the opening. The relaxed work's change for each guest is the guest's energy on the new face less that in the crystal, which is the segregation energy in Rice and Wang's theory of embrittlement. A negative one weakens the crystal. The number of guests is fixed, as in a fast fracture, and every cell is neutral. r²SCAN relaxed a member in VASP 6.6.1 (a patched build), and any other functional is a single point on its structures, strained to its own lattice but for HSE06 and r²SCAN+rVV10. Values of this sort haven't been checked against measurements."], "members": [{"member": "2.05 per nm²", "note": "The clean slab's relaxation reaches its held middle, whose bonds changed by up to 2.1% and whose forces reach 0.5 eV/Å. So a thicker slab may give a lower work.", "r2SCAN": -7.2, "PBEsol": -7.0, "r2SCAN+rVV10": -7.0}, {"member": "4.1 per nm²", "note": "The clean slab's relaxation reaches its held middle, whose bonds changed by up to 2.1% and whose forces reach 0.5 eV/Å. So a thicker slab may give a lower work.", "r2SCAN": -14.6, "PBEsol": -14.5, "r2SCAN+rVV10": -14.3}, {"member": "8.2 per nm²", "note": "The clean slab's relaxation reaches its held middle, whose bonds changed by up to 2.1% and whose forces reach 0.5 eV/Å. So a thicker slab may give a lower work.", "r2SCAN": -22.0, "PBEsol": -20.7, "r2SCAN+rVV10": -21.4}], "agreement": {"margin": 1.0, "all methods": {"on_each_member's_sign": {"agree": 3, "disagree": 0}, "on_each_pair's_order": {"agree": 3, "disagree": 0}}, "PBEsol against r2SCAN": {"on_each_member's_sign": {"agree": 3, "disagree": 0}, "on_each_pair's_order": {"agree": 3, "disagree": 0}, "mean_difference": 0.533, "mean_absolute_difference_as_percent_of_the_mean_size": 3.7, "mean_absolute_difference_in_changes_between_members_as_percent_of_their_mean_size": 8.1}, "r2SCAN+rVV10 against r2SCAN": {"on_each_member's_sign": {"agree": 3, "disagree": 0}, "on_each_pair's_order": {"agree": 3, "disagree": 0}, "mean_difference": 0.367, "mean_absolute_difference_as_percent_of_the_mean_size": 2.5, "mean_absolute_difference_in_changes_between_members_as_percent_of_their_mean_size": 2.7}}}]}